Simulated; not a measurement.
{"film": "amorphous In–Ga–Mg oxide (In:Ga:Mg = 1:1:1)", "defect": "one H in an oxygen vacancy", "series": "Single H atoms in oxygen vacancies in amorphous In–Ga–Mg oxide (In:Ga:Mg = 1:1:1), from site to site", "method": "Plane-wave PAW DFT in our DFT code, at the one k-point (¼, ¼, ¼) and at the film's own fixed lattice. r²SCAN found the structures, with the middle of a smooth cutoff at 330 eV in the searches and then at 540 eV. HSE06, DD-PBE0 and HISS are single points at those structures, at 510 eV. DD-PBE0 has 1/ε∞ = 0.3 of exact exchange, by the film's calculated ε∞, and HISS is a double range-separated hybrid. An even number of electrons was relaxed without spin, and then tested for a lower magnetic state in r²SCAN, but in the hybrids only at saddles with a narrow gap. \"HSE06, relaxed\" is no single point, but has each structure converged again in HSE06. At each charge DFT relaxed starting structures about the site, and for a full shell that stayed there a learned potential proposed more. The lowest form at the site was taken, which needn't be the lowest in the cell. Where hops were searched, it then settled, step by step, into any lower minimum that it reaches with its electrons kept, either over less than 0.2 eV or, if that minimum is no hop away, by a way no higher than its lowest hop. Values are for the settled form unless they say otherwise. Only forms with the H on metal were searched, and a hydroxyl beside trapped electrons may lie lower, as one did by 1.1 eV in r²SCAN in a cell of amorphous SnO₂. Further electrons count as the defect's if a metal within 4.2 Å of the H has a good share of them, so their trap may be a new bond beside it. Some starts at −1 moved metals, an O or the H by 1 to 3 Å to make room for one, and how fast such a form arises is unknown. The learned potential followed up only the first round of those starts, and only where that gave a new or lower form. A hop moves an O or H by over 1.5 Å to another site, or changes what an H is bonded to. It keeps any trapped electrons at every minimum and saddle on its way, and in r²SCAN has a barrier back of at least 0.15 eV. Its barrier is r²SCAN's highest saddle over the start, with no zero-point energy or correction for images. Where it has several, those within 0.1 eV of that one were tested too, and some lower ones, as where its prefactor is large. Its rate adds the waiting time over any of them that lengthens the wait by a quarter or more in some method. An untested one may still be the slowest. A rate is along that one way, and counts no time in any minimum but the start. A hop's end may fall further. A single hop may be undone, so these aren't the activation energies of diffusion. Climbing-image nudged elastic bands (NEBs) ran towards the likeliest neighbouring minima. A saddle was sought at each hump, and any that converged was relaxed down both sides, until saddles, or NEBs with no hump, joined the two ends, or a few rounds had run. The lowest hops found are given, with each sort of end in turn. Rates are from harmonic transition-state theory with quantum modes and no thermal expansion, times Skodje and Truhlar's tunnelling factor for a parabolic barrier. A prefactor is one saddle's rate divided by exp(−barrier/kT), so it includes the zero-point energy, which the barrier leaves out. Every method's rate has r²SCAN's prefactor, in which any other mode within 15 cm⁻¹ of zero counts as 15. The modes are the whole cell's, at the lower cutoff. Structures and charges are r²SCAN's. A metal counts as bonded to O and to H within 2.65 and 2.45 Å for In, 2.35 and 2.2 Å for Ga and 2.65 and 2.45 Å for Mg. A bond to O is broken or made if it passes that by 0.15 Å on both sides. Coordinates are in Å from the O, the vacant site, the H or the middle of two H.", "film's_making": "The film is modelled by 6 cubic and periodic cells of 154 atoms, with no surface and no hydrogen of their own. They're fully oxidised (In at +3, Ga at +3, Mg at +2), so no cation dopes them, and they have no carriers. A learned potential cooled each from a melt, at 30 K/ps from 1,900 to 700 K, at no pressure. Its cations began mixed at random, and cells so small can't show whether they would separate. r²SCAN relaxed the cells to zero pressure, though a cube keeps a shear stress, mostly of 1 to 2 GPa, and aged them: it put a vacancy (neutral, and +2) or a proton at each O, or a hydride beside each metal atom, relaxed, undid that and relaxed again, and kept forms that were over 0.04 eV lower with no O–O or metal–metal bond. A wider search can still find lower ones. A sputtered or ALD film isn't made so, and its structure may differ.", "known_errors": "A random sample of defects was repeated, across some tens of amorphous oxides of In or Sn with various other cations. At the same structures, 55 r²SCAN barriers differed in VASP by 0.04 eV (root mean square; 5% of their mean). Against the RPA at the same structures, 227 barriers differed by 14% of their mean in r²SCAN, 8% in HSE06, 7% in DD-PBE0 and 18% in HISS (root mean squares). On average r²SCAN's were 7% lower, and HISS's 7% higher. The following tests are of the same methods in amorphous In–Ga–Zn oxides, and not in this film. At 34 sites r²SCAN's search was repeated with twice the effort and another seed. Of their 50 lowest barriers, 37 stayed within 0.05 eV. The rest moved by a median of 24%, and three several-fold, mostly as the defect began in another form. At the full cutoff and with opposite finite differences, 12 hops' r²SCAN prefactors moved by 0.08 of a decade (root mean square; 20%), but the harmonic approximation itself wasn't tested. Converged again in cells eight times as large, in r²SCAN at the lower cutoff, 61 barriers moved by 0.10 eV (root mean square; 12% of their mean), and most where the defect rearranges the film widely. Nine more had saddles whose filled level lay over r²SCAN's conduction edge or within 0.3 eV of it, and at least four of those ionised. Even with their electrons kept at the defect, the nine fell by 25% on average (17% in HSE06 at those structures), and two by over 75%.", "lab_check": "Nothing that this method gives for defects in this film has been checked against measurements. Against six measured amorphous oxides with Sn or Mg, HSE06's gaps were on average 31% too narrow, and HISS's and DD-PBE0's 12 and 15% off (root mean squares). What follows is of the same method in oxides of In, Ga and Zn alone. We found no measured barrier or rate that is known to be this defect's, so these values are unchecked. Models of films' anneals and transistors' drift that were built on like calculations have missed their tests against measurements.", "cell": {"atoms": "In22 Ga22 Mg22 O88", "side_Å": 12.43, "film's_density_g/cm³": 5.2}, "site": "cell 1, site 110 (In3Ga), an O that was chosen at random, apart from its cell's others", "charges": [{"charge": "+1", "start": {"vacant_O_site_in_the_perfect_film": {"its_metals_(and_how_many_O_each_has)": "Ga at 1.85 Å (4 O), In at 2.09 Å (5 O), In at 2.23 Å (6 O), In at 2.45 Å (6 O)", "Bader_charge_e": -1.3, "electron's_potential_energy_over_the_mean_at_O_eV": -0.52}, "hydrogen_is": "H on metal", "hydrogen": [{"nearest_O_Å": 2.679, "its_metals": "Ga at 1.61 Å (3 O), In at 2.15 Å (5 O)", "Bader_charge_e": -0.46}]}, "search": "48 relaxations at neighbouring places, 37 NEBs and 40 saddles", "hops": [{"hop": "from H on metal to a hydroxyl", "saddles_on_the_way": 2, "H_moves_Å": [2.77], "film's_change": {"furthest_move": "O by 1.08 Å", "move_over_0.5_Å": "2 O and 1 In", "bonds_broken": "1 In–O and 1 Ga–O", "bonds_made": "1 In–O and 1 Mg–O"}, "saddle": {"its_unstable_mode_moves_most": "H", "hydrogen": [{"nearest_O_Å": 1.573, "its_metals": "In at 1.83 Å (4 O), Mg at 2.42 Å (5 O)", "Bader_charge_e": -0.02}], "atoms_within_3.5_Å_of_the_moving_H_xyz": "H 0.00 0.00 0.00; O -0.32 0.31 1.51; In 1.07 -0.56 -1.38; Mg 1.17 -0.99 1.87; In 0.47 2.21 1.54; O -2.27 1.51 -0.29; O 0.17 -2.53 1.14; O 2.50 -1.56 0.06; O 0.04 1.34 -2.70; In -3.20 -0.12 0.50; Mg -1.20 -0.62 3.14; O 0.99 -2.81 -1.71; O 0.06 3.47 -0.07; In -2.05 1.31 -2.49", "imaginary_wavenumber_cm⁻¹": 629}, "end": {"hydrogen_is": "a hydroxyl", "hydrogen": [{"nearest_O_Å": 0.984, "next_O_Å": 1.75, "between_those_O_Å": 2.67, "nearest_O's_metals": "Mg at 2.02 Å (5 O), In at 2.17 Å (6 O), Mg at 2.20 Å (5 O)", "Bader_charge_e": 0.61}], "trapped_electrons": {"of_the_highest_filled_level": "Ga with 3 O has 19% (and gains 0.55 e), In with 4 O has 19% (and gains 0.61 e)", "closest_of_those_metals": "Ga–In at 2.80 Å, against 3.51 in the perfect film"}}, "end_over_the_start_eV": {"r²SCAN": -0.55, "HSE06": -0.63, "DD-PBE0": -0.6, "HISS": -0.51, "HSE06, relaxed": -0.64}, "barrier_eV": {"r²SCAN": 1.2, "HSE06": 1.24, "DD-PBE0": 1.31, "HISS": 1.52, "HSE06, relaxed": 1.24}, "barrier's_range_across_methods": {"eV": 0.32, "percent_of_their_mean": 25}, "zero-point_change_eV": -0.11, "rates": {"100 °C": {"prefactor_THz": 890.0, "log10_of_the_rate_per_second": {"r²SCAN": -1.2, "HSE06": -1.8, "DD-PBE0": -2.8, "HISS": -5.6, "HSE06, relaxed": -1.7}, "range_in_decades": 4.3, "H's_rate_over_D's": 2.1}, "250 °C": {"prefactor_THz": 430.0, "log10_of_the_rate_per_second": {"r²SCAN": 3.1, "HSE06": 2.7, "DD-PBE0": 2.0, "HISS": 0.0, "HSE06, relaxed": 2.7}, "range_in_decades": 3.1, "H's_rate_over_D's": 1.7}, "400 °C": {"prefactor_THz": 310.0, "log10_of_the_rate_per_second": {"r²SCAN": 5.5, "HSE06": 5.2, "DD-PBE0": 4.7, "HISS": 3.1, "HSE06, relaxed": 5.2}, "range_in_decades": 2.4, "H's_rate_over_D's": 1.5}}}, {"hop": "H moves among the metals", "saddles_on_the_way": 4, "H_moves_Å": [2.43], "film's_change": {"furthest_move": "O by 1.55 Å", "move_over_0.5_Å": "2 O and 1 Ga", "bonds_broken": "1 In–O", "bonds_made": "1 In–O, 1 Ga–O and 1 Mg–O"}, "saddle": {"its_unstable_mode_moves_most": "H", "hydrogen": [{"nearest_O_Å": 2.218, "its_metals": "In at 1.70 Å (4 O)", "Bader_charge_e": -0.28}], "atoms_within_3.5_Å_of_the_moving_H_xyz": "H 0.00 0.00 0.00; In 1.31 -0.48 -0.96; O -0.64 0.36 2.09; O 0.14 1.44 -2.24; Mg 1.13 -0.84 2.40; O -2.26 1.69 0.16; In -2.68 -0.10 1.07; O 0.28 -2.41 1.60; In 0.32 2.26 1.97; O 2.61 -1.46 0.53; In -1.95 1.47 -2.03; O 1.14 -2.71 -1.26", "imaginary_wavenumber_cm⁻¹": 83}, "end": {"hydrogen_is": "H on metal", "hydrogen": [{"nearest_O_Å": 2.226, "its_metals": "In at 1.70 Å (5 O)", "Bader_charge_e": -0.32}]}, "end_over_the_start_eV": {"r²SCAN": 1.06, "HSE06": 1.15, "DD-PBE0": 1.2, "HISS": 1.37}, "barrier_eV": {"r²SCAN": 1.48, "HSE06": 1.63, "DD-PBE0": 1.71, "HISS": 1.89, "HSE06, relaxed": 1.62}, "barrier's_range_across_methods": {"eV": 0.42, "percent_of_their_mean": 25}, "zero-point_change_eV": -0.15, "other_saddles_that_slow_it": [{"over_r²SCAN's_highest_eV": {"r²SCAN": 0.0, "HSE06": 0.01, "DD-PBE0": 0.02, "HISS": 0.04}, "imaginary_wavenumber_cm⁻¹": 90, "zero-point_change_eV": -0.15, "prefactor_THz": {"100 °C": 8900.0, "250 °C": 5200.0, "400 °C": 4100.0}}], "rates": {"100 °C": {"prefactor_THz": 30000.0, "log10_of_the_rate_per_second": {"r²SCAN": -4.1, "HSE06": -6.4, "DD-PBE0": -7.5, "HISS": -10.2, "HSE06, relaxed": -6.2}, "range_in_decades": 6.1, "H's_rate_over_D's": 1.1}, "250 °C": {"prefactor_THz": 18000.0, "log10_of_the_rate_per_second": {"r²SCAN": 1.4, "HSE06": -0.2, "DD-PBE0": -1.0, "HISS": -3.0, "HSE06, relaxed": -0.1}, "range_in_decades": 4.4, "H's_rate_over_D's": 1.0}, "400 °C": {"prefactor_THz": 14000.0, "log10_of_the_rate_per_second": {"r²SCAN": 4.5, "HSE06": 3.2, "DD-PBE0": 2.6, "HISS": 1.1, "HSE06, relaxed": 3.3}, "range_in_decades": 3.4, "H's_rate_over_D's": 1.0}}, "notes": ["At the end, relaxing in HSE06 led to another structure, with a move of 2.4 Å, so that has no value.", "Its prefactor is unusually large, as the modes are much softer at the saddle. The harmonic rate may be too high.", "Its rates, and H's over D's (in r²SCAN), count the other saddle given too, while the barrier and the prefactor beside them are those of r²SCAN's highest alone. A height over it is from single points at both saddles, as the search left them, with spin tested only at a narrow gap. Relaxed HSE06 takes HSE06's."]}, {"hop": "from H on metal to a hydroxyl", "saddles_on_the_way": 4, "H_moves_Å": [2.3], "film's_change": {"furthest_move": "Mg by 1.74 Å", "move_over_0.5_Å": "3 Mg, 4 O, 4 In and 1 Ga", "bonds_broken": "3 In–O, 1 Ga–O and 4 Mg–O", "bonds_made": "6 In–O, 1 Ga–O and 5 Mg–O"}, "saddle": {"its_unstable_mode_moves_most": "H", "hydrogen": [{"nearest_O_Å": 1.54, "its_metals": "Ga at 1.87 Å (3 O), In at 2.14 Å (4 O)", "Bader_charge_e": -0.12}], "atoms_within_3.5_Å_of_the_moving_H_xyz": "H 0.00 0.00 0.00; O 0.51 -0.76 1.24; Ga -1.38 -0.54 -1.14; In 1.43 1.02 -1.24; O -2.36 -0.57 0.54; O -0.80 -2.27 -0.71; O 1.67 -1.25 -1.42; Ga 2.04 -1.54 0.46; In -2.04 1.49 0.88; O -0.01 1.98 1.81; O 2.69 0.37 0.35; Mg 1.67 0.73 2.13; In -1.08 -2.09 1.68; O 0.63 2.90 -1.86", "imaginary_wavenumber_cm⁻¹": 1233}, "end": {"hydrogen_is": "a hydroxyl", "hydrogen": [{"nearest_O_Å": 0.972, "next_O_Å": 2.38, "between_those_O_Å": 2.9, "nearest_O's_metals": "Ga at 1.95 Å (5 O), Mg at 2.20 Å (5 O), In at 2.21 Å (6 O)", "Bader_charge_e": 0.53}], "trapped_electrons": {"of_the_highest_filled_level": "Ga with 3 O has 19% (and gains 0.66 e), In with 4 O has 16% (and gains 0.52 e)", "closest_of_those_metals": "Ga–In at 2.87 Å, against 3.51 in the perfect film"}}, "end_over_the_start_eV": {"r²SCAN": 0.54, "HSE06": 0.72, "DD-PBE0": 0.85, "HISS": 1.14, "HSE06, relaxed": 0.72}, "barrier_eV": {"r²SCAN": 1.85, "HSE06": 2.16, "DD-PBE0": 2.33, "HISS": 2.67, "HSE06, relaxed": 2.17}, "barrier's_range_across_methods": {"eV": 0.82, "percent_of_their_mean": 37}, "zero-point_change_eV": -0.21, "rates": {"100 °C": {"prefactor_THz": 110000.0, "log10_of_the_rate_per_second": {"r²SCAN": -8.0, "HSE06": -12.2, "DD-PBE0": -14.4, "HISS": -19.0, "HSE06, relaxed": -12.2}, "range_in_decades": 11.1, "H's_rate_over_D's": 3.6}, "250 °C": {"prefactor_THz": 22000.0, "log10_of_the_rate_per_second": {"r²SCAN": -1.5, "HSE06": -4.5, "DD-PBE0": -6.1, "HISS": -9.4, "HSE06, relaxed": -4.5}, "range_in_decades": 7.9, "H's_rate_over_D's": 2.1}, "400 °C": {"prefactor_THz": 12000.0, "log10_of_the_rate_per_second": {"r²SCAN": 2.2, "HSE06": -0.1, "DD-PBE0": -1.4, "HISS": -3.9, "HSE06, relaxed": -0.2}, "range_in_decades": 6.1, "H's_rate_over_D's": 1.8}}, "notes": ["Its prefactor is unusually large, as the modes are much softer at the saddle. The harmonic rate may be too high, or another of its saddles may limit it."]}]}], "note_on_the_runs": "A run of rough relaxations has up to four, with the time of all and the steps of the longest.", "run_times": ["rough r²SCAN relaxations of a search, in our DFT code, 18 runs (154 atoms): 397 to 997 s each on 4 vCPUs (AMD EPYC, Intel Xeon).", "rough r²SCAN bands, with their saddles and descents, in our DFT code, 37 runs (154 atoms): 164 to 7,833 s each on 4 vCPUs (AMD EPYC, Intel Xeon).", "r²SCAN saddle search and single point, in our DFT code, 3 runs (154 atoms): 210 to 590 s each on 8 vCPUs (AMD EPYC, Intel Xeon).", "single points in HSE06, DD-PBE0, HISS, with the search for lower states, in our DFT code, 6 runs (154 atoms): 41 to 64 s each on one H100.", "HSE06 saddle search and single point, in our DFT code, 3 runs (154 atoms): 30 to 32 s each on one H100.", "r²SCAN relaxation and single point, in our DFT code, 3 runs (154 atoms): 165 to 238 s each on 8 vCPUs (AMD EPYC, Intel Xeon).", "HSE06 relaxation and single point, in our DFT code, 3 runs (154 atoms): 24 to 32 s each on one H100.", "the whole cell's rough r²SCAN force constants, by finite differences, in our DFT code, 5 runs (154 atoms): 150 to 177 s each on one H100.", "single points in r²SCAN, HSE06, DD-PBE0, HISS, with the search for lower states, in our DFT code, 2 runs (154 atoms): 37 to 43 s each on one H100."]}